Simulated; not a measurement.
{"material": "a (110) superlattice of perovskite BaTiO₃ and BaZrO₃, with 2 and 2 planes of cations in turn, stress-free", "wanted": "its energy against competing phases", "series": ["a (hkl) superlattice of perovskite BaTiO₃ and BaZrO₃, with 2 and 2 planes of cations in turn, stress-free: the layers' plane changes", "a (110) superlattice of perovskite BaTiO₃ and BaZrO₃, stress-free: the number of planes of each changes", "a (110) superlattice of perovskite BaTiO₃ and another oxide, with 2 and 2 planes of cations in turn, stress-free: that oxide changes"], "method": "Plane-wave PAW DFT in VASP 6.6.1 (a patched build, r10), at 0 K and without spin, in a neutral periodic cell, Ba₈Ti₄Zr₄O₂₄. It has a cutoff of 600 eV, mostly the GW potentials, a correction for Pulay stress, and 8 k-points, moved a quarter of a step off Γ. The learned potential PET-MAD searched for distortions from 34 shaken starts, and PBEsol relaxed its lowest 2 minima and went on from the lowest. Each functional relaxed the atoms and the lattice itself, and went on downhill wherever a vibration at Γ was unstable, alone or with a strain, whose stiffness was taken from the learned potential. So only distortions with this cell's period were tried. Each other phase has its own search and relaxations, in a cell and on a k-mesh of its own. HSE06's energies are for the r²SCAN+rVV10 structures, as PBEsol's on a fine k-mesh plus the hybrid's change from it on a coarse one.", "definitions": "A formula unit is that of the undoped host, BaTiO₃, with its share of any added or missing atoms. Energies have no zero-point or thermal part, and no surfaces. A cell's framework is the bonds of the cations on Ti's sites, up to 1.3 times each one's mean length. The cell counts as its phase while it keeps most of the ideal framework's bonds, gains few others, and keeps roughly its shape, so it may be tilted, distorted, or rebuilt around a dopant. Coordinations are Hoppe's effective ones. Other compounds of these elements, which weren't tried, may lie lower.", "known_errors": ["These energies have no check against measurements for such oxides.", "No superlattice has a check against measurements.", "In four cases, finer k-meshes moved these energies by up to 1.5 meV per formula unit (6% of that difference), and HSE06's by up to 4 meV (1% of that one).", "The learned potential slightly favours polar forms. Of the first 135 cells that were searched again from another seed, two ended lower, by 1 and 4 meV per formula unit. "], "a_formula_unit_could_split_into": {"perovskite BaTiO₃": 0.5, "perovskite BaZrO₃": 0.5}, "its energy over the compounds into which it could split, in meV per formula unit": {"r²SCAN+rVV10": 21.2, "PBEsol": 23.5, "LDA": 32.7, "HSE06": 14.0, "methods_agree_on_the_sign": "yes"}, "each_phase_in_r²SCAN+rVV10": {"perovskite": {"space_group": "Pma2", "a_b_c_A": [4.072, 4.072, 4.171], "volume_per_formula_unit_A3": 69.17, "mean_bond_A_and_coordination": {"Ba": [2.896, 11.8], "Ti": [1.945, 5.0], "Zr": [2.091, 6.0]}, "framework's_bonds": {"ideal": 48, "lost": 0, "new": 0}, "largest_shift_from_an_ideal_site_A": 0.2, "HSE06_gap_eV": 3.87}, "perovskite BaTiO₃": {"space_group": "R3m", "a_b_c_A": [4.005, 4.005, 4.007], "volume_per_formula_unit_A3": 64.27, "mean_bond_A_and_coordination": {"Ba": [2.829, 11.9], "Ti": [1.952, 5.1]}, "framework's_bonds": {"ideal": 24, "lost": 0, "new": 0}, "largest_shift_from_an_ideal_site_A": 0.19, "HSE06_gap_eV": 3.87}, "perovskite BaZrO₃": {"space_group": "I4/mcm", "a_b_c_A": [4.192, 4.197, 4.192], "volume_per_formula_unit_A3": 73.77, "mean_bond_A_and_coordination": {"Ba": [2.96, 11.9], "Zr": [2.098, 6.0]}, "framework's_bonds": {"ideal": 24, "lost": 0, "new": 0}, "largest_shift_from_an_ideal_site_A": 0.1, "HSE06_gap_eV": 4.75}}, "run_times": ["a search with the learned potential PET-MAD, 3 runs (20 to 40 atoms): 70 to 202 s each on 16 vCPUs (AMD EPYC, Intel Xeon).", "PBEsol relaxation in VASP, 3 runs (40 atoms): 405 to 494 s each on 32 vCPUs (AMD EPYC).", "PBEsol forces on displaced atoms in VASP, 3 runs (40 atoms): 1,425 to 2,009 s each on 32 vCPUs (AMD EPYC).", "r²SCAN+rVV10 relaxation in VASP (40 atoms): 1,631 s on 32 vCPUs (Intel Xeon).", "PBEsol permittivity and Born charges by perturbation theory in VASP, 2 runs (40 atoms): 1,976 to 2,347 s each on 32 vCPUs (AMD EPYC).", "r²SCAN+rVV10 forces on displaced atoms in VASP, 4 runs (40 atoms): 1,160 to 1,611 s each on 32 vCPUs (AMD EPYC, Intel Xeon).", "r²SCAN+rVV10 relaxation under constant forces in VASP (40 atoms): 1,657 s on 32 vCPUs (AMD EPYC).", "r²SCAN+rVV10 levels on a fine mesh in VASP (40 atoms): 515 s on 32 vCPUs (AMD EPYC).", "PBEsol relaxation under constant forces in VASP (40 atoms): 328 s on 32 vCPUs (AMD EPYC).", "PBEsol levels on a fine mesh in VASP, 2 runs (40 atoms): 361 to 447 s each on 32 vCPUs (AMD EPYC).", "LDA relaxation in VASP (40 atoms): 403 s on 32 vCPUs (Intel Xeon).", "LDA forces on displaced atoms in VASP, 2 runs (40 atoms): 383 to 1,416 s each on 32 vCPUs (AMD EPYC).", "LDA permittivity and Born charges by perturbation theory in VASP (40 atoms): 2,171 s on 32 vCPUs (AMD EPYC).", "LDA relaxation under constant forces in VASP (40 atoms): 675 s on 32 vCPUs (AMD EPYC).", "LDA levels on a fine mesh in VASP (40 atoms): 383 s on 32 vCPUs (AMD EPYC).", "HSE06 single point in VASP, 3 runs (20 to 40 atoms): 317 to 622 s each on 32 vCPUs (AMD EPYC, Intel Xeon).", "dielectric-dependent hybrid single point in VASP (40 atoms): 675 s on 32 vCPUs (AMD EPYC).", "PBEsol relaxation in VASP, 8 runs (20 atoms): 161 to 1,376 s each on 16 vCPUs (AMD EPYC, Intel Xeon).", "PBEsol forces on displaced atoms in VASP, 3 runs (20 atoms): 767 to 1,087 s each on 16 vCPUs (AMD EPYC).", "r²SCAN+rVV10 relaxation in VASP, 3 runs (20 atoms): 628 to 1,271 s each on 16 vCPUs (AMD EPYC, Intel Xeon).", "PBEsol permittivity and Born charges by perturbation theory in VASP, 2 runs (20 atoms): 784 to 1,120 s each on 16 vCPUs (AMD EPYC, Intel Xeon).", "r²SCAN+rVV10 forces on displaced atoms in VASP, 4 runs (20 atoms): 716 to 1,099 s each on 16 vCPUs (AMD EPYC).", "LDA relaxation in VASP, 2 runs (20 atoms): 174 to 296 s each on 16 vCPUs (AMD EPYC, Intel Xeon).", "LDA forces on displaced atoms in VASP, 2 runs (20 atoms): 508 to 547 s each on 16 vCPUs (AMD EPYC).", "PBEsol levels on a fine mesh in VASP, 2 runs (20 atoms): 147 to 291 s each on 16 vCPUs (AMD EPYC, Intel Xeon)."]}